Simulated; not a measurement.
{"series": "Wet etching by water, helped by ethylenediamine, with 3 further water molecules: Si–OSiH₃, with F or CH₃ on the centre", "what_changes": "the number of CH₃ groups on the centre", "about": "These values are gathered from the members' own records, and the series may have further members that aren't given here. A pair of members is compared in the methods that have both. The methods disagree on it if two put it in opposite orders, each by more than any stated margin, and it's otherwise too close to tell if one is within that margin. Signs are counted likewise. A percentage is null where the mean size is within the margin. Agreement between methods doesn't show that they're right.", "quantities": [{"quantity": "the free-energy barrier at 25 °C, in kJ/mol, as the largest rise from the separate reactants, their complex or an intermediate", "methods_and_checks": ["Each cluster is a free molecule, whose name gives the bond that breaks after a dash, or as atoms 1 and 2 of its SMILES, and one step's rate isn't a film's etch rate. The functionals' values are def2-TZVPD single points by PySCF 2.15.1, in SMD water unless another continuum is named, on B3LYP-D4's structures, which a learned potential proposed, and with B3LYP-D4's vibrations. Any CCSD(T) is Psi4 1.11's DLPNO, with MP2's correction to the basis limit and ωB97M-V's solvation. The separate reactants are the cluster alone, and the etchant with its waters, each at 1 mol/L but for water, which is pure. Every method's barrier is along the path whose top is the lowest found by ωB97M-V, though it may start from a minimum beside that path, and every method's highest free energy is on that same path, which needn't be the lowest by the other methods. These calculations missed their check against measurements. ωB97M-V's barriers are 13 kJ/mol (17%) off on average for molecules in water, and order 49 of 53 clearly different pairs rightly, but its differences are about as far off as the measured ones are large. Against films' etch rates it's 27 kJ/mol (30%) off for Si, Ge and their compounds, and 44 (54%) too low for metals' oxides. It orders only 24 of 35 clear pairs of films rightly, and wrongly makes nitride faster than silica in dilute HF, and Ge slower than Si in H₂O₂.", "Water's own path also runs in such a bath, so a barrier above water's doesn't mean that this etchant slows the step."], "members": [{"member": "SiF₃–OSiH₃", "note": "Associative. Its record lists a doubt.", "ωB97M-V": 39.0, "PBE0-D3(BJ)": 45.8, "r²SCAN-D4": 43.6, "LC-ωPBE-D3(BJ)": 40.4, "ωB97M-V in C-PCM": 43.9}, {"member": "Si(CH₃)₃–OSiH₃", "note": "Associative.", "ωB97M-V": 87.1, "PBE0-D3(BJ)": 90.7, "r²SCAN-D4": 85.3, "LC-ωPBE-D3(BJ)": 88.7, "ωB97M-V in C-PCM": 91.8}], "agreement": {"margin": 4.0, "all methods": {"on_each_member's_sign": {"agree": 2, "disagree": 0}, "on_each_pair's_order": {"agree": 1, "disagree": 0}}, "PBE0-D3(BJ) against ωB97M-V": {"on_each_member's_sign": {"agree": 2, "disagree": 0}, "on_each_pair's_order": {"agree": 1, "disagree": 0}, "mean_difference": 5.2, "mean_absolute_difference_as_percent_of_the_mean_size": 8.2, "mean_absolute_difference_in_changes_between_members_as_percent_of_their_mean_size": 6.7}, "r²SCAN-D4 against ωB97M-V": {"on_each_member's_sign": {"agree": 2, "disagree": 0}, "on_each_pair's_order": {"agree": 1, "disagree": 0}, "mean_difference": 1.4, "mean_absolute_difference_as_percent_of_the_mean_size": 5.1, "mean_absolute_difference_in_changes_between_members_as_percent_of_their_mean_size": 13.3}, "LC-ωPBE-D3(BJ) against ωB97M-V": {"on_each_member's_sign": {"agree": 2, "disagree": 0}, "on_each_pair's_order": {"agree": 1, "disagree": 0}, "mean_difference": 1.5, "mean_absolute_difference_as_percent_of_the_mean_size": 2.4, "mean_absolute_difference_in_changes_between_members_as_percent_of_their_mean_size": 0.4}, "ωB97M-V in C-PCM against ωB97M-V": {"on_each_member's_sign": {"agree": 2, "disagree": 0}, "on_each_pair's_order": {"agree": 1, "disagree": 0}, "mean_difference": 4.8, "mean_absolute_difference_as_percent_of_the_mean_size": 7.6, "mean_absolute_difference_in_changes_between_members_as_percent_of_their_mean_size": 0.4}}}, {"quantity": "the path's highest free energy above the separate reactants at 25 °C, in kJ/mol", "methods_and_checks": ["Each cluster is a free molecule, whose name gives the bond that breaks after a dash, or as atoms 1 and 2 of its SMILES, and one step's rate isn't a film's etch rate. The functionals' values are def2-TZVPD single points by PySCF 2.15.1, in SMD water unless another continuum is named, on B3LYP-D4's structures, which a learned potential proposed, and with B3LYP-D4's vibrations. Any CCSD(T) is Psi4 1.11's DLPNO, with MP2's correction to the basis limit and ωB97M-V's solvation. The separate reactants are the cluster alone, and the etchant with its waters, each at 1 mol/L but for water, which is pure. Every method's barrier is along the path whose top is the lowest found by ωB97M-V, though it may start from a minimum beside that path, and every method's highest free energy is on that same path, which needn't be the lowest by the other methods. These calculations missed their check against measurements. ωB97M-V's barriers are 13 kJ/mol (17%) off on average for molecules in water, and order 49 of 53 clearly different pairs rightly, but its differences are about as far off as the measured ones are large. Against films' etch rates it's 27 kJ/mol (30%) off for Si, Ge and their compounds, and 44 (54%) too low for metals' oxides. It orders only 24 of 35 clear pairs of films rightly, and wrongly makes nitride faster than silica in dilute HF, and Ge slower than Si in H₂O₂.", "Water's own path also runs in such a bath, so a barrier above water's doesn't mean that this etchant slows the step."], "members": [{"member": "SiF₃–OSiH₃", "ωB97M-V": 29.9, "PBE0-D3(BJ)": 31.7, "r²SCAN-D4": 28.3, "LC-ωPBE-D3(BJ)": 30.9, "ωB97M-V in C-PCM": 32.3}, {"member": "Si(CH₃)₃–OSiH₃", "ωB97M-V": 87.1, "PBE0-D3(BJ)": 90.7, "r²SCAN-D4": 85.3, "LC-ωPBE-D3(BJ)": 88.7, "ωB97M-V in C-PCM": 91.8}], "agreement": {"margin": 4.0, "all methods": {"on_each_member's_sign": {"agree": 2, "disagree": 0}, "on_each_pair's_order": {"agree": 1, "disagree": 0}}, "PBE0-D3(BJ) against ωB97M-V": {"on_each_member's_sign": {"agree": 2, "disagree": 0}, "on_each_pair's_order": {"agree": 1, "disagree": 0}, "mean_difference": 2.7, "mean_absolute_difference_as_percent_of_the_mean_size": 4.6, "mean_absolute_difference_in_changes_between_members_as_percent_of_their_mean_size": 3.1}, "r²SCAN-D4 against ωB97M-V": {"on_each_member's_sign": {"agree": 2, "disagree": 0}, "on_each_pair's_order": {"agree": 1, "disagree": 0}, "mean_difference": -1.7, "mean_absolute_difference_as_percent_of_the_mean_size": 2.9, "mean_absolute_difference_in_changes_between_members_as_percent_of_their_mean_size": 0.3}, "LC-ωPBE-D3(BJ) against ωB97M-V": {"on_each_member's_sign": {"agree": 2, "disagree": 0}, "on_each_pair's_order": {"agree": 1, "disagree": 0}, "mean_difference": 1.3, "mean_absolute_difference_as_percent_of_the_mean_size": 2.2, "mean_absolute_difference_in_changes_between_members_as_percent_of_their_mean_size": 1.0}, "ωB97M-V in C-PCM against ωB97M-V": {"on_each_member's_sign": {"agree": 2, "disagree": 0}, "on_each_pair's_order": {"agree": 1, "disagree": 0}, "mean_difference": 3.55, "mean_absolute_difference_as_percent_of_the_mean_size": 6.1, "mean_absolute_difference_in_changes_between_members_as_percent_of_their_mean_size": 4.0}}}]}